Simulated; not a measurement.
{"formula": "Hf4Ni2Al5", "space_group": "P2/m", "property": "plasma frequency and Fermi velocity", "method": {"name": "r²SCAN", "program": "The DFT code and BoltzTraP2 26.3.1", "known_error": "In our tests on 28 metals, its plasma frequencies missed the measured ones by 13% in the median and were mostly too high, most of all in the magnets Fe and FeSn, at 1.7 and 2.6 times the measured."}, "notes": ["BoltzTraP2 interpolated the bands from 780 irreducible k-points. The sums over the Fermi surface are at 300 K, without spin–orbit coupling. The plasma frequency is Drude's, unscreened. All electrons are taken to have one mean free path λ, which isn't calculated. Correlations that make electrons heavier are left out."], "values": {"plasma_frequency_eV": 3.4, "rms_fermi_velocity_1e5_m_per_s": 4.42, "resistivity_times_mean_free_path_1e-16_ohm_m2": 19.8, "lowest_plasma_frequency_eV": 2.71, "highest_plasma_frequency_eV": 4.21, "resistivity_times_mean_free_path_along_best_axis_1e-16_ohm_m2": 13.7, "resistivity_times_mean_free_path_along_worst_axis_1e-16_ohm_m2": 29.8}, "structure": {"cell": {"a": 6.92, "b": 3.201, "c": 8.6, "beta": 93.97}, "sites": [["Hf", "2m", 0.2715, 0, 0.5596], ["Hf", "2m", 0.3229, 0, 0.1371], ["Ni", "2n", 0.4268, 0.5, 0.3632], ["Al", "1b", 0, 0.5, 0], ["Al", "2n", 0.0475, 0.5, 0.3197], ["Al", "2n", 0.3267, 0.5, 0.8487]], "relaxed_in": "r²SCAN", "starting_structure": "a guess, made by putting other elements into a structure that a learned potential had relaxed, and scaling its cell"}, "ground_state": {"method": "r²SCAN", "program": "dft", "energy_above_hull_meV_per_atom": 136, "magnetic_order": "none"}, "notes_on_the_results": {"notes": ["The plasma frequency is 4.21 eV along b, 3.11 at 13° from a and 2.71 at 13° from the normal to the ab plane, with a root mean square of 3.40. On their own k-mesh, these sums have 0.39 states per eV and atom at the Fermi level.", "The resistivity times λ is 13.7 × 10⁻¹⁶ Ω m² along b, 22.3 at 13° from a and 29.8 at 13° from the normal to the ab plane, with a harmonic mean of 19.8."]}, "run_times": {"this_property": ["r²SCAN single point with band energies, 5 runs (11 atoms, 240 k-points): from 12 s (bands at 110 k-points) to 27 s (bands at 780 k-points) on 16 vCPUs (AMD EPYC), summing to 82 s.", "BoltzTraP2, band interpolation and Boltzmann transport, 3 runs (11 atoms): from 3 s (7 bands, 110 irreducible k-points) to 4 s (8 bands, 780 irreducible k-points) on 4 vCPUs (Intel Xeon), summing to 10 s.", "Together these used 23 vCPU-minutes."]}}